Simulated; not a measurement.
{"formula": "SrHfSi3O9", "space_group": "P-6c2", "property": "elastic stiffness", "method": {"name": "r²SCAN, from the stresses under strains of about 1% with the atoms relaxed, at 0 K", "program": "dft", "known_error": "In our tests of r²SCAN on semiconductors and insulators without moments, the bulk modulus was typically 6% from the measured one (167 crystals), and the shear modulus 4%, mostly too high (57)."}, "notes": ["The constants are the independent ones, in Voigt's notation, with x along a and y in the plane of a and b.", "The first three moduli are a polycrystal's, as Hill's means of Reuss's and Voigt's bounds, and they give the sound speeds and the Debye temperature. The hydrostatic bulk modulus is a single crystal's, in the limit of zero pressure. The minimum conductivity is Cahill's estimate of what vibrations alone would carry in the same solid fully disordered, at high temperature, and isn't the crystal's.", "An elastically stable crystal can still have unstable vibrations.", "The values leave out spin–orbit coupling.", "The remaining notes are on the crystal's structure and ground state.", "The gap in r²SCAN is typically 20 to 30% too narrow, by our tests."], "values": {"bulk_modulus_GPa": 114, "shear_modulus_GPa": 54.4, "young_modulus_GPa": 141, "poisson_ratio": 0.29, "elastically_stable": true, "elastic_constants_GPa": {"C11": 175, "C12": 65.4, "C13": 84.4, "C33": 214, "C44": 53.9}, "density_g_per_cm3": 4.31, "hydrostatic_bulk_modulus_GPa": 112, "bulk_modulus_bounds_GPa": [112, 115], "shear_modulus_bounds_GPa": [54.3, 54.5], "universal_anisotropy_index": 0.04, "bulk_over_shear_modulus": 2.09, "young_moduli_along_x_y_z_GPa": [134, 134, 155], "linear_compressibilities_along_x_y_z_per_TPa": [3.49, 3.49, 1.92], "longitudinal_sound_speed_km_per_s": 6.57, "transverse_sound_speed_km_per_s": 3.55, "mean_sound_speed_km_per_s": 3.97, "debye_temperature_K": 494, "minimum_lattice_thermal_conductivity_W_per_m_K": 1.3}, "structure": {"cell": {"a": 6.622, "c": 10.036}, "sites": [["Sr", "2a", 0, 0, 0], ["Hf", "2c", "1/3", "2/3", 0], ["Si", "6k", 0.4333, 0.052, 0.25], ["O", "6k", 0.419, 0.2912, 0.25], ["O", "12l", 0.0877, 0.394, 0.1157]], "relaxed_in": "r²SCAN", "starting_structure": "a guess, made by putting other elements into another crystal's structure, and relaxing or resizing it with learned potentials"}, "ground_state": {"method": "r²SCAN", "program": "dft", "energy_above_hull_meV_per_atom": 2, "magnetic_order": "none"}, "run_times": {"this_property": ["r²SCAN relaxation in a fixed cell for the elastic constants, 5 runs (28 atoms, 75 k-points): from 14 s (2 steps) to 80 s (5 steps) on 16 vCPUs (AMD EPYC), summing to 3.3 min."]}}